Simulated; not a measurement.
{"series": "Paramagnetic pairs with Ti on a site of Hf in Hf₀.₅Zr₀.₅O₂ in hafnia's polar orthorhombic form, with Hf and Zr in alternate (001) planes, at the charge 0", "what_changes": "its partner (a small v is a vacancy)", "about": "These values are gathered from the members' own records, and the series may have further members that aren't given here. A pair of members is compared in the methods that have both. The methods disagree on it if two put it in opposite orders, each by more than any stated margin, and it's otherwise too close to tell if one is within that margin. Signs are counted likewise. A percentage is null where the mean size is within the margin. Agreement between methods doesn't show that they're right.", "quantities": [{"quantity": "the principal hyperfine coupling of ¹⁷⁷Hf, for the shell and along the axis where it's largest in HSE06, in MHz", "methods_and_checks": ["These are calculated by DFT in VASP, in HSE06, a dielectric-dependent PBE0, r²SCAN and PBEsol, all at HSE06's static structure, with no spin–orbit coupling. Even in the hybrids, a small isotropic part can be off by tens of per cent or more for that reason, as each record's tests on radicals show. Each cell has one k-point. For the same spin density a coupling goes as 1/S. Against measured couplings, HSE06's median error in size was 7% for nuclei other than transition-metal guests' own, which passed our check, and 39% for those, which missed it: d³ and d⁵ ions were too small, and the d⁷ and d⁸ ions of Co, Ni and Cu too large."], "members": [{"member": "Al_Hf, S = 1/2", "note": "a small coupling of Zr is rough; perhaps not the lowest state", "HSE06": -7.66, "DD-PBE0": -7.78, "r²SCAN": -9.4, "PBEsol": -9.34}, {"member": "Al_Zr, S = 1/2", "note": "a small coupling of Zr is rough; perhaps not the lowest state", "HSE06": -13.2, "DD-PBE0": -12.5, "r²SCAN": -12.7, "PBEsol": -10.0}, {"member": "F_O, S = 1/2", "note": "on site 2 of O's 4 kinds (2 Hf and 1 Zr at a mean 2.11 Å in the crystal); a small coupling of Zr is rough; the PAW file's error in its metal's a is large", "HSE06": -1.11, "DD-PBE0": -1.14, "r²SCAN": -1.48, "PBEsol": -1.53}, {"member": "Ga_Hf, S = 1/2", "note": "a small coupling of Zr is rough; the PAW file's error in its metal's a is large; perhaps not the lowest state", "HSE06": -14.7, "DD-PBE0": -14.3, "r²SCAN": -15.9, "PBEsol": -13.7}, {"member": "H_i, S = 1/2", "note": "a small coupling of Zr is rough; the PAW file's error in its metal's a is large", "HSE06": 1.54, "DD-PBE0": 1.6, "r²SCAN": 1.74, "PBEsol": 2.16}, {"member": "La_Hf, S = 1/2", "note": "a small coupling of Zr is rough; the PAW file's error in its metal's a is large; perhaps not the lowest state", "HSE06": -18.4, "DD-PBE0": -17.6, "r²SCAN": -18.7, "PBEsol": -15.1}, {"member": "La_Zr, S = 1/2", "note": "a small coupling of Zr is rough; perhaps not the lowest state", "HSE06": -5.96, "DD-PBE0": -5.94, "r²SCAN": -8.01, "PBEsol": -7.8}, {"member": "N_O, S = 1/2", "note": "on site 2 of O's 4 kinds (2 Hf and 1 Zr at a mean 2.11 Å in the crystal); a small coupling of Zr is rough; never the lowest charge", "HSE06": -16.2, "DD-PBE0": -15.6, "r²SCAN": -17.9, "PBEsol": -13.3}, {"member": "Sc_Hf, S = 1/2", "note": "a small coupling of Zr is rough; the PAW file's error in its metal's a is large; perhaps not the lowest state", "HSE06": 2.28, "DD-PBE0": 2.29, "r²SCAN": 1.94, "PBEsol": 1.33}, {"member": "Y_Hf, S = 1/2", "note": "a small coupling of Zr is rough; the PAW file's error in its metal's a is large; perhaps not the lowest state", "HSE06": -18.1, "DD-PBE0": -17.3, "r²SCAN": -18.4, "PBEsol": -14.9}, {"member": "Y_Zr, S = 1/2", "note": "a small coupling of Zr is rough; the PAW file's error in its metal's a is large; perhaps not the lowest state", "HSE06": -14.8, "DD-PBE0": -14.3, "r²SCAN": -15.5, "PBEsol": -12.8}], "agreement": {"margin": 1.0, "all methods": {"on_each_member's_sign": {"agree": 11, "disagree": 0}, "on_each_pair's_order": {"agree": 47, "disagree": 0, "too_close_to_tell": 8}}, "DD-PBE0 against HSE06": {"on_each_member's_sign": {"agree": 11, "disagree": 0}, "on_each_pair's_order": {"agree": 52, "disagree": 0, "too_close_to_tell": 3}, "mean_difference": 0.34, "mean_absolute_difference_as_percent_of_the_mean_size": 3.5, "mean_absolute_difference_in_changes_between_members_as_percent_of_their_mean_size": 4.6}, "r²SCAN against HSE06": {"on_each_member's_sign": {"agree": 11, "disagree": 0}, "on_each_pair's_order": {"agree": 50, "disagree": 0, "too_close_to_tell": 5}, "mean_difference": -0.727, "mean_absolute_difference_as_percent_of_the_mean_size": 8.2, "mean_absolute_difference_in_changes_between_members_as_percent_of_their_mean_size": 10.7}, "PBEsol against HSE06": {"on_each_member's_sign": {"agree": 11, "disagree": 0}, "on_each_pair's_order": {"agree": 49, "disagree": 0, "too_close_to_tell": 6}, "mean_difference": 1.03, "mean_absolute_difference_as_percent_of_the_mean_size": 18.5, "mean_absolute_difference_in_changes_between_members_as_percent_of_their_mean_size": 26.1}}}, {"quantity": "the principal hyperfine coupling of ¹⁷O, for the shell and along the axis where it's largest in HSE06, in MHz", "methods_and_checks": ["These are calculated by DFT in VASP, in HSE06, a dielectric-dependent PBE0, r²SCAN and PBEsol, all at HSE06's static structure, with no spin–orbit coupling. Even in the hybrids, a small isotropic part can be off by tens of per cent or more for that reason, as each record's tests on radicals show. Each cell has one k-point. For the same spin density a coupling goes as 1/S. Against measured couplings, HSE06's median error in size was 7% for nuclei other than transition-metal guests' own, which passed our check, and 39% for those, which missed it: d³ and d⁵ ions were too small, and the d⁷ and d⁸ ions of Co, Ni and Cu too large."], "members": [{"member": "Al_Hf, S = 1/2", "note": "a small coupling of Zr is rough; perhaps not the lowest state", "HSE06": -275.0, "DD-PBE0": -266.0, "r²SCAN": -304.0, "PBEsol": -212.0}, {"member": "Al_Zr, S = 1/2", "note": "a small coupling of Zr is rough; perhaps not the lowest state", "HSE06": -304.0, "DD-PBE0": -293.0, "r²SCAN": -329.0, "PBEsol": -215.0}, {"member": "F_O, S = 1/2", "note": "on site 2 of O's 4 kinds (2 Hf and 1 Zr at a mean 2.11 Å in the crystal); a small coupling of Zr is rough; the PAW file's error in its metal's a is large", "HSE06": 5.16, "DD-PBE0": 5.18, "r²SCAN": 2.7, "PBEsol": 6.83}, {"member": "Ga_Hf, S = 1/2", "note": "a small coupling of Zr is rough; the PAW file's error in its metal's a is large; perhaps not the lowest state", "HSE06": -226.0, "DD-PBE0": -219.0, "r²SCAN": -240.0, "PBEsol": -184.0}, {"member": "H_i, S = 1/2", "note": "a small coupling of Zr is rough; the PAW file's error in its metal's a is large", "HSE06": 5.14, "DD-PBE0": 5.07, "r²SCAN": 3.48, "PBEsol": 5.87}, {"member": "La_Hf, S = 1/2", "note": "a small coupling of Zr is rough; the PAW file's error in its metal's a is large; perhaps not the lowest state", "HSE06": -258.0, "DD-PBE0": -248.0, "r²SCAN": -272.0, "PBEsol": -193.0}, {"member": "La_Zr, S = 1/2", "note": "a small coupling of Zr is rough; perhaps not the lowest state", "HSE06": -241.0, "DD-PBE0": -232.0, "r²SCAN": -251.0, "PBEsol": -182.0}, {"member": "N_O, S = 1/2", "note": "on site 2 of O's 4 kinds (2 Hf and 1 Zr at a mean 2.11 Å in the crystal); a small coupling of Zr is rough; never the lowest charge", "HSE06": -31.4, "DD-PBE0": -31.2, "r²SCAN": -33.7, "PBEsol": -29.7}, {"member": "Sc_Hf, S = 1/2", "note": "a small coupling of Zr is rough; the PAW file's error in its metal's a is large; perhaps not the lowest state", "HSE06": -288.0, "DD-PBE0": -277.0, "r²SCAN": -307.0, "PBEsol": -198.0}, {"member": "Y_Hf, S = 1/2", "note": "a small coupling of Zr is rough; the PAW file's error in its metal's a is large; perhaps not the lowest state", "HSE06": -253.0, "DD-PBE0": -242.0, "r²SCAN": -265.0, "PBEsol": -186.0}, {"member": "Y_Zr, S = 1/2", "note": "a small coupling of Zr is rough; the PAW file's error in its metal's a is large; perhaps not the lowest state", "HSE06": -219.0, "DD-PBE0": -211.0, "r²SCAN": -230.0, "PBEsol": -170.0}], "agreement": {"margin": 1.0, "all methods": {"on_each_member's_sign": {"agree": 11, "disagree": 0}, "on_each_pair's_order": {"agree": 52, "disagree": 2, "too_close_to_tell": 1}}, "DD-PBE0 against HSE06": {"on_each_member's_sign": {"agree": 11, "disagree": 0}, "on_each_pair's_order": {"agree": 54, "disagree": 0, "too_close_to_tell": 1}, "mean_difference": 6.92, "mean_absolute_difference_as_percent_of_the_mean_size": 3.6, "mean_absolute_difference_in_changes_between_members_as_percent_of_their_mean_size": 3.9}, "r²SCAN against HSE06": {"on_each_member's_sign": {"agree": 11, "disagree": 0}, "on_each_pair's_order": {"agree": 54, "disagree": 0, "too_close_to_tell": 1}, "mean_difference": -12.8, "mean_absolute_difference_as_percent_of_the_mean_size": 6.7, "mean_absolute_difference_in_changes_between_members_as_percent_of_their_mean_size": 8.1}, "PBEsol against HSE06": {"on_each_member's_sign": {"agree": 11, "disagree": 0}, "on_each_pair's_order": {"agree": 52, "disagree": 2, "too_close_to_tell": 1}, "mean_difference": 48.0, "mean_absolute_difference_as_percent_of_the_mean_size": 25.1, "mean_absolute_difference_in_changes_between_members_as_percent_of_their_mean_size": 29.6}}}, {"quantity": "the principal hyperfine coupling of ⁹¹Zr, for the shell and along the axis where it's largest in HSE06, in MHz", "methods_and_checks": ["These are calculated by DFT in VASP, in HSE06, a dielectric-dependent PBE0, r²SCAN and PBEsol, all at HSE06's static structure, with no spin–orbit coupling. Even in the hybrids, a small isotropic part can be off by tens of per cent or more for that reason, as each record's tests on radicals show. Each cell has one k-point. For the same spin density a coupling goes as 1/S. Against measured couplings, HSE06's median error in size was 7% for nuclei other than transition-metal guests' own, which passed our check, and 39% for those, which missed it: d³ and d⁵ ions were too small, and the d⁷ and d⁸ ions of Co, Ni and Cu too large."], "members": [{"member": "Al_Hf, S = 1/2", "note": "a small coupling of Zr is rough; perhaps not the lowest state", "HSE06": 6.75, "DD-PBE0": 5.74, "r²SCAN": 5.62, "PBEsol": 4.58}, {"member": "Al_Zr, S = 1/2", "note": "a small coupling of Zr is rough; perhaps not the lowest state", "HSE06": 5.67, "DD-PBE0": 5.61, "r²SCAN": 5.81, "PBEsol": 5.55}, {"member": "F_O, S = 1/2", "note": "on site 2 of O's 4 kinds (2 Hf and 1 Zr at a mean 2.11 Å in the crystal); a small coupling of Zr is rough; the PAW file's error in its metal's a is large", "HSE06": -7.27, "DD-PBE0": -7.62, "r²SCAN": -6.34, "PBEsol": -7.46}, {"member": "Ga_Hf, S = 1/2", "note": "a small coupling of Zr is rough; the PAW file's error in its metal's a is large; perhaps not the lowest state", "HSE06": 6.18, "DD-PBE0": 5.66, "r²SCAN": 5.47, "PBEsol": 4.69}, {"member": "H_i, S = 1/2", "note": "a small coupling of Zr is rough; the PAW file's error in its metal's a is large", "HSE06": -4.81, "DD-PBE0": -4.98, "r²SCAN": -4.4, "PBEsol": -5.15}, {"member": "La_Hf, S = 1/2", "note": "a small coupling of Zr is rough; the PAW file's error in its metal's a is large; perhaps not the lowest state", "HSE06": 6.83, "DD-PBE0": 6.43, "r²SCAN": 6.41, "PBEsol": 5.99}, {"member": "La_Zr, S = 1/2", "note": "a small coupling of Zr is rough; perhaps not the lowest state", "HSE06": 13.9, "DD-PBE0": 12.8, "r²SCAN": 11.7, "PBEsol": 9.71}, {"member": "N_O, S = 1/2", "note": "on site 2 of O's 4 kinds (2 Hf and 1 Zr at a mean 2.11 Å in the crystal); a small coupling of Zr is rough; never the lowest charge", "HSE06": 8.77, "DD-PBE0": 8.21, "r²SCAN": 9.36, "PBEsol": 6.1}, {"member": "Sc_Hf, S = 1/2", "note": "a small coupling of Zr is rough; the PAW file's error in its metal's a is large; perhaps not the lowest state", "HSE06": 8.12, "DD-PBE0": 7.73, "r²SCAN": 7.45, "PBEsol": 6.11}, {"member": "Y_Hf, S = 1/2", "note": "a small coupling of Zr is rough; the PAW file's error in its metal's a is large; perhaps not the lowest state", "HSE06": 5.93, "DD-PBE0": 5.52, "r²SCAN": 5.55, "PBEsol": 6.05}, {"member": "Y_Zr, S = 1/2", "note": "a small coupling of Zr is rough; the PAW file's error in its metal's a is large; perhaps not the lowest state", "HSE06": 4.14, "DD-PBE0": 3.87, "r²SCAN": 3.6, "PBEsol": 3.28}], "agreement": {"margin": 1.0, "all methods": {"on_each_member's_sign": {"agree": 11, "disagree": 0}, "on_each_pair's_order": {"agree": 38, "disagree": 0, "too_close_to_tell": 17}}, "DD-PBE0 against HSE06": {"on_each_member's_sign": {"agree": 11, "disagree": 0}, "on_each_pair's_order": {"agree": 44, "disagree": 0, "too_close_to_tell": 11}, "mean_difference": -0.476, "mean_absolute_difference_as_percent_of_the_mean_size": 6.7, "mean_absolute_difference_in_changes_between_members_as_percent_of_their_mean_size": 5.6}, "r²SCAN against HSE06": {"on_each_member's_sign": {"agree": 11, "disagree": 0}, "on_each_pair's_order": {"agree": 44, "disagree": 0, "too_close_to_tell": 11}, "mean_difference": -0.362, "mean_absolute_difference_as_percent_of_the_mean_size": 10.4, "mean_absolute_difference_in_changes_between_members_as_percent_of_their_mean_size": 15.8}, "PBEsol against HSE06": {"on_each_member's_sign": {"agree": 11, "disagree": 0}, "on_each_pair's_order": {"agree": 38, "disagree": 0, "too_close_to_tell": 17}, "mean_difference": -1.34, "mean_absolute_difference_as_percent_of_the_mean_size": 19.1, "mean_absolute_difference_in_changes_between_members_as_percent_of_their_mean_size": 23.8}}}]}